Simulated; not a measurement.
{"formula": "Rb2HfAs2S6", "space_group": "P-3", "property": "effective masses", "method": {"name": "r²SCAN+rVV10 without spin–orbit coupling or phonons, as the bare bands' conductivity masses, averaged over each edge's carriers at 300 K", "program": "The DFT code and BoltzTraP2 26.3.1", "known_error": "In our tests against HSE06 with spin–orbit coupling, r²SCAN's mean masses were 8% off for the electrons of 12 semiconductors and 13% off for the holes of nine, which were mostly too light."}, "notes": ["A carrier's mass is the harmonic mean over directions.", "The distance to the next band is the least at one k-point, among the states within 0.1 eV of the edge.", "Coordinates of k are in the reciprocal axes of the conventional cell.", "The remaining notes are on the crystal's structure and ground state.", "The gap in r²SCAN+rVV10 is typically 20 to 30% too narrow, by our tests."], "caution": "Some of these results are doubtful; see the notes after them.", "values": {"electron_mass_mₑ": 2.4, "electron_masses_by_direction_mₑ": {"in the ab plane": 2.8, "along c": 1.9}, "electron_density_of_states_mass_mₑ": 5.0, "effective_density_of_conduction_states_at_300_K_per_cm3": 2.8e+20, "conduction_bottom_at": "near k = (0.17, 0, 0)", "distance_to_the_next_conduction_band_eV": 0.75, "hole_mass_mₑ": 1.7, "hole_masses_by_direction_mₑ": {"in the ab plane": 1.2, "along c": 15}, "hole_density_of_states_mass_mₑ": 7.8, "effective_density_of_valence_states_at_300_K_per_cm3": 5.4e+20, "valence_top_at": "Γ", "distance_to_the_next_valence_band_eV": 0.12}, "structure": {"cell": {"a": 6.752, "c": 7.404}, "sites": [["Rb", "2d", "1/3", "2/3", 0.4094], ["Hf", "1a", 0, 0, 0], ["As", "2d", "1/3", "2/3", 0.9371], ["S", "6g", 0.1089, 0.3358, 0.7866]], "relaxed_in": "r²SCAN+rVV10", "starting_structure": "a guess, made by putting other elements into another crystal's structure, and relaxing or resizing it with learned potentials"}, "ground_state": {"method": "r²SCAN+rVV10", "program": "dft", "energy_above_hull_meV_per_atom": 0, "magnetic_order": "none"}, "notes_on_the_results": {"notes": ["HSE06 puts the conduction bottom at Γ, so the electrons' masses may differ from these.", "HSE06 puts the valence top near k = (0.35, −0.16, 0.31), so the holes' masses may differ from these."]}, "run_times": {"this_property": ["r²SCAN+rVV10 single point with band energies, 2 runs (11 atoms, 36 k-points): 8 s (bands at 2 k-points) and 16 s (bands at 36 k-points) on 4 vCPUs (Intel Xeon).", "r²SCAN+rVV10 single point with band energies, 4 runs (11 atoms, 36 k-points): from 11 s (bands at 248 k-points) to 18 s (bands at 263 k-points) on 16 vCPUs, summing to 55 s.", "BoltzTraP2, band interpolation and Boltzmann transport (11 atoms, 4 bands, 515 irreducible k-points): 5 s on 4 vCPUs (AMD EPYC).", "Together these used 17 vCPU-minutes."]}}